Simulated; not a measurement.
{"material": "I-42d AgAlS₂(101) on F-43m BeTe(110)", "family": "junctions of semiconductors and insulators", "design": {"substrate": "BeTe", "film": "AgAlS2", "fit": 1}, "method": "One abrupt interface between two stoichiometric slabs in vacuum, at 0 K, with the film strained to the substrate. Indices are on the axes of each space group's standard setting. Each crystal was relaxed beforehand in r²SCAN+rVV10 in VASP. The learned potential PET-MAD ranked its faces and endings, and with D3 chose the arrangement, and but for magnetic metals and some other magnets set the film's thinning and inner displacements and each slab's far face, which DFT holds as they are. r²SCAN+rVV10 in our DFT code (PAW, 480 eV, dipole correction) relaxed up to 6 Å on each side of the interface, and the same atoms of each slab alone, for up to three pairs of endings. The values are those of the pair with the highest work of separation less the cost of its two cuts, which is the potential's less what the bare slabs gain in DFT. Band edges are those of the unstrained bulk crystals in HSE06, plus any spin–orbit shift from r²SCAN in VASP, lined up by the atoms' potentials in each slab's middle, and followed to the interface along any field there.", "check_against_measurements": {"summary": "The valence offsets were compared with published measurements on 103 pairs, whatever face was measured, and the conduction offsets on 40, many of them derived from measured gaps. They were 0.91 and 0.93 eV off (root mean square). Half of the valence offsets were within 0.38 eV, but 19 missed by over 1 eV, and the worst by 3.9 eV. Sorted afterwards, those with a face that is said to be made neutral by a partly filled plane, or with a warning of a field, did no better than predicting no change, and those with a gap of over 6 eV were about 1.2 eV off. The work and the dipole are unchecked. About a fifth of the library was added after this comparison: most of its magnets, ordered alloys and semimetals, every crystal of over 24 atoms, and those with Pr, Nd or a noble gas.", "properties": {"valence offset": {"bar": "missed, with a mean error in a change of 0.92 eV, against a bar of 0.35 and 1.76 for predicting no change", "least_change_taken_as_resolved": "0.95 eV"}, "conduction offset": {"bar": "missed, with a mean error in a change of 0.70 eV, against a bar of 0.35 and 1.42 for predicting no change", "least_change_taken_as_resolved": "0.95 eV"}}}, "known_limit": "Our DFT code often warns that a k-mesh, which is shifted off Γ, lacks the crystal's symmetry. For 107 bulk crystals with that warning, the HSE06 gaps were within 0.1 eV of VASP's. Its effect on the slabs is untested.", "warnings": ["Nothing tests how far the two crystals would react in time, or whether this interface could be grown. Other faces, endings or oxygen contents can give very different values."], "caution": "Some of these results are doubtful; see the notes after them.", "substrate": {"formula": "BeTe", "space_group": "F-43m", "lattice_lengths_A": [5.645, 5.645, 5.645], "face": "(110)", "cells_in_the_ending": 1, "outer_planes_before_relaxing": "BeTe, BeTe at 2.0 Å", "on_the_relaxed_bare_face": "each element's outermost atom lies at a depth of 0.0 Å for Te and 0.6 Å for Be", "hse06_gap_eV": 2.38, "r2scan_rvv10_gap_without_spin_orbit_coupling_eV": 2.3, "spin_orbit_coupling_included": true, "bare_ionisation_energy_eV": 5.42, "bare_electron_affinity_eV": 3.03}, "film": {"formula": "AgAlS2", "space_group": "I-42d", "lattice_lengths_A": [5.707, 5.707, 10.278], "face": "(101)", "cells_in_the_ending": 1, "outer_planes_before_relaxing": "Ag, S at 0.6 Å, Ag at 1.2 Å, S at 2.1 Å", "on_the_relaxed_bare_face": "each element's outermost atom lies at a depth of 0.0 Å for S, 0.4 Å for Ag and 2.0 Å for Al", "note": "The lattice lengths are the unstrained crystal's, and the bare levels the strained film's.", "hse06_gap_eV": 3.19, "r2scan_rvv10_gap_without_spin_orbit_coupling_eV": 2.51, "spin_orbit_coupling_included": true, "bare_ionisation_energy_eV": 6.65, "bare_electron_affinity_eV": 3.45}, "fit": "2 cells of AgAlS₂(101) on 3 of BeTe(110), with [010] along [001], in 67.6 Å² and 124 atoms; the film is strained by +1.9% and −1.1% in the plane and −0.1% along its normal", "values": {"valence_offset_eV": -0.83, "conduction_offset_eV": -0.02, "work_of_separation_J_per_m2": 0.38, "shortest_distance_across_A": 2.09, "interface_dipole_eV": 0.4, "alignment": "between types I and II, as the two conduction edges are nearly level"}, "standard_errors": {}, "definitions": {"valence_offset_eV": "The film's valence edge less the substrate's.", "conduction_offset_eV": "The film's conduction edge less the substrate's.", "work_of_separation_J_per_m2": "The energy to part the interface into two relaxed slabs, with the film still strained.", "shortest_distance_across_A": "The shortest distance between an atom of the substrate and one of the film.", "interface_dipole_eV": "How far joining raises the film's levels against the substrate's, from where a common vacuum level puts them."}, "search": ["the learned potential PET-MAD, with D3's dispersion, relaxed 32 placings of 2 pairs of endings, and has a work of separation of 0.40 J/m² for this one", "BeTe ends, before relaxing and in one cell of its face, in BeTe, BeTe at 2.0 Å", "AgAlS₂ ends, before relaxing and in one cell of its face, in Ag, S at 0.6 Å, Ag at 1.2 Å, S at 2.1 Å"], "other_endings": ["in the same DFT with AgAlS₂ ending in S, Al at 0.4 Å, S at 1.0 Å, Al at 1.7 Å, which ranks 0.09 J/m² behind: valence offset −1.70 eV, conduction offset −0.89 eV, dipole −0.11 eV and work of separation 0.30 J/m², with a bare ionisation energy of 7.00 eV for AgAlS₂ and S–Be nearest across (its joined cell's furthest atom, of S, moved 0.82 Å)"], "bonding": "shortest distance across 2.09 Å (S–Be, the film's atom first); contacts within 1.17 times their covalent radii and 0.7 Å of both atoms' shortest: S–Be 1.5 per nm² at 2.09 Å, Ag–Te 4.4 per nm² at 2.80–2.91 Å", "structure": {"cell_A": [[0.0, 5.645, 0.0], [-11.975, 0.0, 0.0], [0.0, 0.0, 53.76]], "symbols": "Be Te Be Te Be Te Be Te Be Te Be Te Be Te Be Te Be Te Be Te Be Te Be Te Be Te Be Te Be Te Be Te Be Te Be Te Be Te Be Te Be Te Be Te Be Te Be Te Be Te Be Te Be Te Be Te Be Te Be Te S Al S Al S Ag S Ag S Al S Al S Ag S Ag S Al S Al S Ag S Ag S Al S Al S Ag S Ag S Al S Al S Ag S Ag S Al S Al S Ag S Ag S Al S Al S Ag S Ag S Al S Al S Ag S Ag", "substrate_atoms": 60, "positions_from_the_learned_potential_A": [[-5.98, 2.41, 8.07], [-7.98, 1.3, 7.42], [-7.98, 0.01, 9.51], [-5.98, 4.24, 9.59], [-5.99, 2.81, 11.58], [-7.98, 1.4, 11.55], [-7.98, 0.0, 13.55], [-5.99, 4.23, 13.55], [-5.99, 2.82, 15.55], [-7.98, 1.41, 15.55], [-7.98, 0.0, 17.54], [-5.99, 4.23, 17.54], [-5.99, 2.82, 19.54], [-7.98, 1.41, 19.54], [-7.98, 0.03, 21.58], [-6.02, 4.23, 21.53], [-6.07, 2.84, 23.55], [-7.99, 1.34, 23.68], [-8.06, 5.5, 25.82], [-5.99, 4.15, 25.59], [-1.99, 2.41, 8.07], [-3.99, 1.3, 7.42], [-3.99, 0.01, 9.51], [-1.99, 4.24, 9.59], [-1.99, 2.81, 11.58], [-3.99, 1.4, 11.55], [-3.99, 0.0, 13.55], [-2.0, 4.23, 13.55], [-2.0, 2.82, 15.55], [-3.99, 1.41, 15.55], [-3.99, 0.0, 17.54], [-2.0, 4.23, 17.54], [-2.0, 2.82, 19.54], [-3.99, 1.41, 19.54], [-4.02, 5.63, 21.5], [-2.0, 4.24, 21.49], [-1.99, 2.77, 23.44], [-4.03, 1.46, 23.47], [-4.03, 5.32, 24.99], [-1.94, 4.28, 25.33], [-9.97, 2.41, 8.07], [-11.97, 1.3, 7.42], [-11.97, 0.01, 9.51], [-9.98, 4.24, 9.59], [-9.98, 2.81, 11.58], [-11.97, 1.4, 11.55], [0.0, 0.0, 13.55], [-9.98, 4.23, 13.55], [-9.98, 2.82, 15.55], [-11.97, 1.41, 15.55], [-11.97, 0.0, 17.54], [-9.98, 4.23, 17.54], [-9.98, 2.82, 19.54], [0.0, 1.41, 19.54], [-11.95, 5.62, 21.49], [-9.94, 4.23, 21.54], [-9.9, 2.83, 23.55], [-11.91, 1.47, 23.42], [-11.9, 5.34, 24.93], [-10.04, 4.09, 25.63], [-4.19, 0.74, 46.34], [-2.58, 1.73, 45.31], [-0.56, 0.9, 45.55], [-10.81, 2.12, 44.79], [-3.0, 3.62, 44.24], [-0.99, 5.07, 43.55], [-11.27, 3.26, 42.87], [-3.43, 2.07, 42.27], [-1.46, 0.69, 41.4], [-11.71, 2.09, 40.99], [-3.89, 3.76, 40.37], [-2.04, 4.92, 39.75], [-0.32, 3.52, 39.34], [-4.33, 2.08, 38.5], [-2.46, 0.45, 37.88], [-0.6, 2.09, 37.25], [-4.63, 3.51, 36.42], [-2.91, 4.92, 36.01], [-1.06, 3.76, 35.38], [-11.2, 4.92, 34.77], [-3.48, 0.7, 34.36], [-1.51, 2.08, 33.52], [-11.61, 0.45, 32.89], [-3.59, 4.66, 32.44], [-1.68, 3.45, 31.39], [-0.03, 4.96, 30.96], [-4.27, 0.85, 30.76], [-2.49, 1.94, 29.87], [-0.62, 0.75, 29.31], [-4.4, 4.63, 29.18], [-3.39, 2.67, 28.0], [-1.77, 4.61, 28.12], [-10.18, 3.56, 46.34], [-8.56, 4.56, 45.31], [-6.54, 3.72, 45.55], [-4.82, 4.94, 44.79], [-8.99, 0.8, 44.24], [-6.98, 2.24, 43.55], [-5.29, 0.43, 42.87], [-9.42, 4.89, 42.27], [-7.45, 3.51, 41.4], [-5.73, 4.92, 40.99], [-9.87, 0.94, 40.37], [-8.03, 2.09, 39.75], [-6.3, 0.7, 39.34], [-10.32, 4.9, 38.5], [-8.45, 3.28, 37.88], [-6.59, 4.91, 37.25], [-10.61, 0.69, 36.42], [-8.89, 2.09, 36.01], [-7.05, 0.94, 35.38], [-5.21, 2.09, 34.77], [-9.47, 3.52, 34.36], [-7.49, 4.9, 33.52], [-5.63, 3.28, 32.89], [-9.86, 2.27, 32.14], [-7.93, 0.73, 31.46], [-6.17, 2.07, 31.09], [-10.19, 3.87, 30.12], [-8.3, 5.09, 29.65], [-6.7, 3.53, 29.48], [-9.92, 2.51, 27.96], [-8.14, 0.72, 27.72], [-5.88, 1.98, 27.48]], "relaxed_positions_A": [[-5.98, 2.41, 8.07], [-7.98, 1.3, 7.42], [-7.98, 0.01, 9.51], [-5.98, 4.24, 9.59], [-5.99, 2.81, 11.58], [-7.98, 1.4, 11.55], [-7.98, 0.0, 13.55], [-5.99, 4.23, 13.55], [-5.99, 2.82, 15.55], [-7.98, 1.41, 15.55], [-7.98, 0.0, 17.54], [-5.99, 4.23, 17.54], [-5.99, 2.82, 19.54], [-7.98, 1.41, 19.54], [-7.98, 0.04, 21.59], [-6.01, 4.23, 21.54], [-6.06, 2.85, 23.56], [-7.99, 1.35, 23.69], [-8.05, 5.5, 25.83], [-5.99, 4.16, 25.62], [-1.99, 2.41, 8.07], [-3.99, 1.3, 7.42], [-3.99, 0.01, 9.51], [-1.99, 4.24, 9.59], [-1.99, 2.81, 11.58], [-3.99, 1.4, 11.55], [-3.99, 0.0, 13.55], [-2.0, 4.23, 13.55], [-2.0, 2.82, 15.55], [-3.99, 1.41, 15.55], [-3.99, 0.0, 17.54], [-2.0, 4.23, 17.54], [-2.0, 2.82, 19.54], [-3.99, 1.41, 19.54], [-4.02, 5.63, 21.51], [-2.0, 4.24, 21.49], [-1.99, 2.78, 23.44], [-4.03, 1.46, 23.48], [-4.02, 5.34, 25.03], [-1.95, 4.28, 25.35], [-9.97, 2.41, 8.07], [-11.97, 1.3, 7.42], [-11.97, 0.01, 9.51], [-9.98, 4.24, 9.59], [-9.98, 2.81, 11.58], [-11.97, 1.4, 11.55], [0.0, 0.0, 13.55], [-9.98, 4.23, 13.55], [-9.98, 2.82, 15.55], [-11.97, 1.41, 15.55], [-11.97, 0.0, 17.54], [-9.98, 4.23, 17.54], [-9.98, 2.82, 19.54], [0.0, 1.41, 19.54], [-11.95, 5.62, 21.49], [-9.95, 4.23, 21.54], [-9.91, 2.83, 23.55], [-11.92, 1.47, 23.43], [-11.91, 5.36, 24.96], [-10.05, 4.09, 25.64], [-4.18, 0.73, 46.35], [-2.57, 1.72, 45.32], [-0.55, 0.88, 45.57], [-10.8, 2.1, 44.8], [-2.99, 3.61, 44.25], [-0.98, 5.05, 43.56], [-11.26, 3.24, 42.88], [-3.42, 2.05, 42.28], [-1.45, 0.68, 41.41], [-11.7, 2.08, 41.0], [-3.88, 3.75, 40.38], [-2.03, 4.9, 39.76], [-0.31, 3.5, 39.36], [-4.32, 2.06, 38.51], [-2.45, 0.44, 37.89], [-0.59, 2.07, 37.26], [-4.62, 3.5, 36.43], [-2.9, 4.9, 36.02], [-1.05, 3.75, 35.4], [-11.19, 4.9, 34.78], [-3.47, 0.68, 34.37], [-1.5, 2.06, 33.53], [-11.6, 0.44, 32.91], [-3.59, 4.67, 32.44], [-1.68, 3.45, 31.4], [-0.03, 4.95, 30.97], [-4.27, 0.84, 30.75], [-2.48, 1.93, 29.87], [-0.61, 0.74, 29.33], [-4.43, 4.66, 29.14], [-3.38, 2.66, 28.01], [-1.79, 4.64, 28.12], [-10.17, 3.55, 46.35], [-8.55, 4.54, 45.32], [-6.53, 3.71, 45.57], [-4.81, 4.93, 44.8], [-8.98, 0.78, 44.25], [-6.97, 2.23, 43.56], [-5.28, 0.42, 42.88], [-9.41, 4.88, 42.28], [-7.44, 3.5, 41.41], [-5.72, 4.9, 41.0], [-9.86, 0.93, 40.38], [-8.02, 2.08, 39.76], [-6.29, 0.68, 39.36], [-10.31, 4.88, 38.51], [-8.44, 3.26, 37.89], [-6.58, 4.89, 37.26], [-10.6, 0.68, 36.43], [-8.88, 2.08, 36.02], [-7.04, 0.93, 35.4], [-5.2, 2.08, 34.78], [-9.46, 3.5, 34.37], [-7.48, 4.88, 33.53], [-5.62, 3.26, 32.91], [-9.86, 2.28, 32.15], [-7.92, 0.72, 31.47], [-6.16, 2.06, 31.1], [-10.19, 3.85, 30.13], [-8.3, 5.07, 29.66], [-6.69, 3.53, 29.49], [-9.91, 2.5, 27.96], [-8.13, 0.7, 27.74], [-5.86, 1.94, 27.5]], "largest_force_eV_per_A": 0.029}, "notes_on_the_results": {"warnings": ["The joined cell has rearranged, moving an atom of Ag in AgAlS₂ by 1.2 Å, and another search could end elsewhere."]}, "run_times": ["structure search with the learned potential PET-MAD and D3 (124 atoms): 175 s on 16 vCPUs (AMD EPYC).", "r²SCAN+rVV10 potentials and edges of a bulk crystal in our DFT code, 2 runs (2 to 8 atoms): 4 to 5 s each on 16 vCPUs (AMD EPYC).", "HSE06 band edges of a bulk crystal in our DFT code, 2 runs (2 to 8 atoms): 6 to 9 s each on 16 vCPUs (AMD EPYC, Intel Xeon).", "r²SCAN+rVV10 relaxation of a slab in our DFT code, 5 runs (60 to 124 atoms): 44 to 516 s each on 16 vCPUs (AMD EPYC, Intel Xeon).", "r²SCAN+rVV10 single point of a slab in our DFT code, 5 runs (60 to 124 atoms): 18 to 154 s each on 16 vCPUs (AMD EPYC, Intel Xeon)."]}